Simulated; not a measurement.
{"series": "N replaced by 3 F, on GaN(10-10), with one F on each top Ga and one H on each top N", "what_changes": "the coverage", "about": "These values are gathered from the members' own records, and the series may have further members that aren't given here. A pair of members is compared in the methods that have both. The methods disagree on it if two put it in opposite orders, each by more than any stated margin, and it's otherwise too close to tell if one is within that margin. Signs are counted likewise. A percentage is null where the mean size is within the margin. Agreement between methods doesn't show that they're right.", "quantities": [{"quantity": "the mean energy of N(surface) + 3 HF(g) → 3 F(surface) + NH₃(g), in eV", "methods_and_checks": ["r²SCAN+rVV10, on the lowest structures that a search on learned potentials and DFT's relaxations found. A mean or a change counts from the starting surface. RPBE, rev-vdW-DF2 and HSE06 are single points on the r²SCAN+rVV10 structures and lattice, and of those only rev-vdW-DF2 has dispersion. The cell keeps the untreated lattice, so a modified layer can be strained. Energies have no zero-point, thermal or spin–orbit terms, and none is a barrier. These values haven't been checked against measurements."], "members": [{"member": "1.0 per nm², or 1/6 for each (1×1) cell of the unreconstructed face", "note": "Back bonds broken in the cell, besides those of the atoms that were exchanged: 2. Added atoms that lie beneath a neighbour: 0. Atoms other than H, N, O, S and halogens that lie over 1.2 Å from the starting places that they best match: 1 Ga (up to 5.5 Å; 1 lifted by over 1.5 Å, and at most 2.6).", "r²SCAN+rVV10": -1.01, "RPBE": -0.3, "rev-vdW-DF2": -0.59, "HSE06": -0.54}, {"member": "2.0 per nm², or 1/3 for each (1×1) cell of the unreconstructed face", "note": "Back bonds broken in the cell, besides those of the atoms that were exchanged: 1. Added atoms that lie beneath a neighbour: 1. Atoms other than H, N, O, S and halogens that lie over 1.2 Å from the starting places that they best match: 1 Ga (up to 5.1 Å; 1 lifted by over 1.5 Å, and at most 2.6).", "r²SCAN+rVV10": -1.59, "RPBE": -0.62, "rev-vdW-DF2": -1.09, "HSE06": -0.99}, {"member": "3.0 per nm², or 1/2 for each (1×1) cell of the unreconstructed face", "note": "Back bonds broken in the cell, besides those of the atoms that were exchanged: 2. Added atoms that lie beneath a neighbour: 3. Atoms other than H, N, O, S and halogens that lie over 1.2 Å from the starting places that they best match: 2 Ga (up to 3.9 Å; 2 lifted by over 1.5 Å, and at most 2.5).", "r²SCAN+rVV10": -1.78, "RPBE": -0.93, "rev-vdW-DF2": -1.32, "HSE06": -1.24}, {"member": "4.1 per nm², or 2/3 for each (1×1) cell of the unreconstructed face", "note": "Back bonds broken in the cell, besides those of the atoms that were exchanged: 4. Added atoms that lie beneath a neighbour: 3. Atoms other than H, N, O, S and halogens that lie over 1.2 Å from the starting places that they best match: 3 Ga (up to 4.7 Å; 3 lifted by over 1.5 Å, and at most 2.7).", "r²SCAN+rVV10": -1.79, "RPBE": -0.99, "rev-vdW-DF2": -1.32, "HSE06": -1.27}, {"member": "6.1 per nm², or 1 for each (1×1) cell of the unreconstructed face", "note": "Back bonds broken in the cell, besides those of the atoms that were exchanged: 0. Added atoms that lie beneath a neighbour: 10. Atoms other than H, N, O, S and halogens that lie over 1.2 Å from the starting places that they best match: 6 Ga (up to 3.6 Å; 6 lifted by over 1.5 Å, and at most 1.9).", "r²SCAN+rVV10": -2.04, "RPBE": -1.04, "rev-vdW-DF2": -1.54, "HSE06": -1.42}], "agreement": {"margin": 0.03, "all methods": {"on_each_member's_sign": {"agree": 5, "disagree": 0}, "on_each_pair's_order": {"agree": 9, "disagree": 0, "too_close_to_tell": 1}}, "RPBE against r²SCAN+rVV10": {"on_each_member's_sign": {"agree": 5, "disagree": 0}, "on_each_pair's_order": {"agree": 9, "disagree": 0, "too_close_to_tell": 1}, "mean_difference": 0.866, "mean_absolute_difference_as_percent_of_the_mean_size": 52.7, "mean_absolute_difference_in_changes_between_members_as_percent_of_their_mean_size": 33.2}, "rev-vdW-DF2 against r²SCAN+rVV10": {"on_each_member's_sign": {"agree": 5, "disagree": 0}, "on_each_pair's_order": {"agree": 9, "disagree": 0, "too_close_to_tell": 1}, "mean_difference": 0.47, "mean_absolute_difference_as_percent_of_the_mean_size": 28.6, "mean_absolute_difference_in_changes_between_members_as_percent_of_their_mean_size": 8.8}, "HSE06 against r²SCAN+rVV10": {"on_each_member's_sign": {"agree": 5, "disagree": 0}, "on_each_pair's_order": {"agree": 9, "disagree": 0, "too_close_to_tell": 1}, "mean_difference": 0.55, "mean_absolute_difference_as_percent_of_the_mean_size": 33.5, "mean_absolute_difference_in_changes_between_members_as_percent_of_their_mean_size": 16.8}}}, {"quantity": "the rise of the vacuum level over the slab's inside, in eV", "methods_and_checks": ["r²SCAN+rVV10, on the lowest structures that a search on learned potentials and DFT's relaxations found. A mean or a change counts from the starting surface. RPBE, rev-vdW-DF2 and HSE06 are single points on the r²SCAN+rVV10 structures and lattice, and of those only rev-vdW-DF2 has dispersion. The cell keeps the untreated lattice, so a modified layer can be strained. Energies have no zero-point, thermal or spin–orbit terms, and none is a barrier. These values haven't been checked against measurements. A rebuilt layer's shift of levels depends on the structure that its search ended in, which all the methods share. In 76 such layers a second search moved it by a mean 22% (0.24 eV) in r²SCAN+rVV10, and by up to 2 eV, with a change of sign. It moved 78 plain overlayers' shifts by a mean 4%, and seven of those by 0.05 to 0.5 eV."], "members": [{"member": "1.0 per nm², or 1/6 for each (1×1) cell of the unreconstructed face", "r²SCAN+rVV10": 0.33, "RPBE": 0.33, "rev-vdW-DF2": 0.33, "HSE06": 0.33}, {"member": "2.0 per nm², or 1/3 for each (1×1) cell of the unreconstructed face", "r²SCAN+rVV10": 0.82, "RPBE": 0.81, "rev-vdW-DF2": 0.81, "HSE06": 0.85}, {"member": "3.0 per nm², or 1/2 for each (1×1) cell of the unreconstructed face", "r²SCAN+rVV10": 0.77, "RPBE": 0.76, "rev-vdW-DF2": 0.76, "HSE06": 0.8}, {"member": "4.1 per nm², or 2/3 for each (1×1) cell of the unreconstructed face", "r²SCAN+rVV10": 0.56, "RPBE": 0.57, "rev-vdW-DF2": 0.58, "HSE06": 0.58}, {"member": "6.1 per nm², or 1 for each (1×1) cell of the unreconstructed face", "r²SCAN+rVV10": 0.34, "RPBE": 0.31, "rev-vdW-DF2": 0.36, "HSE06": 0.35}], "agreement": {"margin": 0.03, "all methods": {"on_each_member's_sign": {"agree": 5, "disagree": 0}, "on_each_pair's_order": {"agree": 9, "disagree": 0, "too_close_to_tell": 1}}, "RPBE against r²SCAN+rVV10": {"on_each_member's_sign": {"agree": 5, "disagree": 0}, "on_each_pair's_order": {"agree": 9, "disagree": 0, "too_close_to_tell": 1}, "mean_difference": -0.008, "mean_absolute_difference_as_percent_of_the_mean_size": 2.1, "mean_absolute_difference_in_changes_between_members_as_percent_of_their_mean_size": 6.4}, "rev-vdW-DF2 against r²SCAN+rVV10": {"on_each_member's_sign": {"agree": 5, "disagree": 0}, "on_each_pair's_order": {"agree": 9, "disagree": 0, "too_close_to_tell": 1}, "mean_difference": 0.004, "mean_absolute_difference_as_percent_of_the_mean_size": 2.1, "mean_absolute_difference_in_changes_between_members_as_percent_of_their_mean_size": 6.4}, "HSE06 against r²SCAN+rVV10": {"on_each_member's_sign": {"agree": 5, "disagree": 0}, "on_each_pair's_order": {"agree": 9, "disagree": 0, "too_close_to_tell": 1}, "mean_difference": 0.018, "mean_absolute_difference_as_percent_of_the_mean_size": 3.2, "mean_absolute_difference_in_changes_between_members_as_percent_of_their_mean_size": 5.7}}}, {"quantity": "the energy to take off GaF₃(g), in eV", "methods_and_checks": ["r²SCAN+rVV10. Each value is one local removal from the lowest structure that a search found, with ligands from within 5 Å. What stays behind was only relaxed, so a value is an upper bound, and can jump by several eV between members with the atom that was within reach and how well its hole heals. All the methods share those structures, so their agreement doesn't make such a jump a trend in etching. None has been checked against a measurement. RPBE, rev-vdW-DF2 and HSE06 are single points on the r²SCAN+rVV10 structures and lattice, and of those only rev-vdW-DF2 has dispersion. The cell keeps the untreated lattice, so a modified layer can be strained. Energies have no zero-point, thermal or spin–orbit terms, and none is a barrier."], "members": [{"member": "1.0 per nm², or 1/6 for each (1×1) cell of the unreconstructed face", "note": "Bonds cut: 2 Ga–F. It had 3 of its 3 ligands already.", "r²SCAN+rVV10": 1.96, "RPBE": 0.39, "rev-vdW-DF2": 1.42, "HSE06": 1.21}, {"member": "2.0 per nm², or 1/3 for each (1×1) cell of the unreconstructed face", "note": "Bonds cut: 3 Ga–F. It had 3 of its 3 ligands already.", "r²SCAN+rVV10": 2.2, "RPBE": 0.64, "rev-vdW-DF2": 1.63, "HSE06": 1.45}, {"member": "3.0 per nm², or 1/2 for each (1×1) cell of the unreconstructed face", "note": "Bonds cut: 1 Ga–F. It had 3 of its 3 ligands already.", "r²SCAN+rVV10": 2.21, "RPBE": 0.68, "rev-vdW-DF2": 1.67, "HSE06": 1.53}, {"member": "4.1 per nm², or 2/3 for each (1×1) cell of the unreconstructed face", "note": "Bonds cut: 2 Ga–F. It had 3 of its 3 ligands already. With the rest in its lowest known form it would be 2.49 eV in r²SCAN+rVV10.", "r²SCAN+rVV10": 2.63, "RPBE": 1.32, "rev-vdW-DF2": 2.14, "HSE06": 2.02}, {"member": "6.1 per nm², or 1 for each (1×1) cell of the unreconstructed face", "note": "Bonds cut: 1 Ga–N and 5 Ga–F. It had 3 of its 3 ligands already.", "r²SCAN+rVV10": 3.02, "RPBE": 0.71, "rev-vdW-DF2": 2.3, "HSE06": 1.88}], "agreement": {"margin": 0.03, "all methods": {"on_each_member's_sign": {"agree": 5, "disagree": 0}, "on_each_pair's_order": {"agree": 7, "disagree": 1, "too_close_to_tell": 2}}, "RPBE against r²SCAN+rVV10": {"on_each_member's_sign": {"agree": 5, "disagree": 0}, "on_each_pair's_order": {"agree": 7, "disagree": 1, "too_close_to_tell": 2}, "mean_difference": -1.66, "mean_absolute_difference_as_percent_of_the_mean_size": 68.9, "mean_absolute_difference_in_changes_between_members_as_percent_of_their_mean_size": 80.0}, "rev-vdW-DF2 against r²SCAN+rVV10": {"on_each_member's_sign": {"agree": 5, "disagree": 0}, "on_each_pair's_order": {"agree": 9, "disagree": 0, "too_close_to_tell": 1}, "mean_difference": -0.572, "mean_absolute_difference_as_percent_of_the_mean_size": 23.8, "mean_absolute_difference_in_changes_between_members_as_percent_of_their_mean_size": 19.2}, "HSE06 against r²SCAN+rVV10": {"on_each_member's_sign": {"agree": 5, "disagree": 0}, "on_each_pair's_order": {"agree": 8, "disagree": 1, "too_close_to_tell": 1}, "mean_difference": -0.786, "mean_absolute_difference_as_percent_of_the_mean_size": 32.7, "mean_absolute_difference_in_changes_between_members_as_percent_of_their_mean_size": 44.3}}}]}